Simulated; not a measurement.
{"formula": "YNi4Sn", "space_group": "Cmmm", "property": "orbital make-up of the electronic states", "method": {"name": "r²SCAN, with Löwdin's projections of the states", "program": "our DFT code", "known_error": "In our tests on 61 crystals, our DFT code and VASP agreed within 0.05 eV on a centre and 1 point on a share nine times in ten, but another choice of orbitals often changes a share by 10 to 60% of itself, and typically moves a centre by 0.1 eV, or by 0.3 for an early metal's d and 0.7 for a metal's p."}, "notes": ["Our DFT code projects the states on free atoms' orbitals, made orthogonal by Löwdin's method, and our own script averages over energy, so counts and shares are approximate.", "A shell's centre is the mean energy of the middle 80% of its filled states, over all its element's atoms, and its marks are the means around their 10% and 90% points. Its count includes its share of the bonds, so a formally empty shell has one too.", "Energies are from the Fermi level, and states are counted down to −12 eV, or −17 for Y 4d, Sn 5s and Sn 5p. A shell may have gaps between its marks, so its centre is a mean and needn't be a level. Weight in a distant band can pull a mark far out, and the centre too.", "Densities of states are of both spins, and are converged to about 5%, except beside narrow peaks and in dips. Those at the Fermi level are averaged over about 0.1 eV, so beside a steep edge they take in its tail.", "The rest of the states lies in shells that aren't named, such as most elements' outer s, or in no orbital, as between the atoms. Most metals' empty p shells aren't projected on, so their neighbours' counts and shares take in part of that weight.", "The d shell of Y is wide enough to take in part of the neighbours' states, so its weight in the filled states and at the Fermi level can be too high.", "These states are calculated without spin–orbit coupling, which would split Sn 5p."], "values": {"filled_shells": {"Y 4d": {"electrons_per_atom": 2.2, "centre_eV": -2.68, "lower_mark_eV": -6.1, "upper_mark_eV": -0.5}, "Ni 3d": {"electrons_per_atom": 8.9, "centre_eV": -1.86, "lower_mark_eV": -3.4, "upper_mark_eV": -0.7}, "Sn 5s": {"electrons_per_atom": 1.4, "centre_eV": -8.63, "lower_mark_eV": -9.9, "upper_mark_eV": -3.8}, "Sn 5p": {"electrons_per_atom": 3.1, "centre_eV": -3.92, "lower_mark_eV": -6.0, "upper_mark_eV": -1.2}}, "states_at_the_fermi_level_per_eV_per_atom": 0.79, "mean_states_per_eV_per_atom_in_ranges_from_the_fermi_level": {"−1.5 to 0 eV": 1.82, "−0.3 to 0 eV": 0.75, "0 to 0.3 eV": 0.71, "0 to 1.5 eV": 0.57}, "shares_at_the_fermi_level_percent": {"Ni 3d": 66, "Y 4d": 12, "Sn 5p": 9, "Sn 5s": 1, "the rest": 11}, "states_at_the_fermi_level_per_eV_per_atom_of_its_element": {"Y 4d": 0.57, "Ni 3d": 0.79, "Sn 5s": 0.055, "Sn 5p": 0.43}}, "structure": {"cell": {"a": 5.008, "b": 8.818, "c": 4.074}, "sites": [["Y", "2a", 0, 0, 0], ["Ni", "4f", 0.25, 0.25, 0.5], ["Ni", "4i", 0, 0.3145, 0], ["Sn", "2c", 0.5, 0, 0.5]], "relaxed_in": "r²SCAN", "starting_structure": "a guess, made by putting other elements into another crystal's structure, and relaxing or resizing it with learned potentials"}, "ground_state": {"method": "r²SCAN", "program": "our DFT code", "energy_above_hull_meV_per_atom": 19, "magnetic_order": "none"}, "repeats": [{"of": "the analysis of the shells", "report": ["Our own script projected VASP's r²SCAN states of our DFT code's structure on free atoms' orbitals, made orthogonal by Löwdin's method, so counts and shares are approximate.", "Filled states per atom, of the shells that this analysis covers, with their centre, and in brackets their mean energies around the 10% and the 90% mark: Y 4d, 2.2 electrons at −2.70 eV (−6.25 to −0.54); Ni 3d, 8.9 electrons at −1.85 eV (−3.35 to −0.69); Sn 5s, 1.4 electrons at −8.61 eV (−9.86 to −3.72); Sn 5p, 3.0 electrons at −3.93 eV (−6.06 to −1.24).", "Energies are from the Fermi level, and states are counted down to −12 eV, or −17 for Y 4d, Sn 5s and Sn 5p. A shell may have gaps between its marks, and a little weight in a distant band can pull either one far out. The d shell of Y is wide enough to take in part of its neighbours' states, so its count can be too high."]}, {"of": "the analysis of the Fermi level", "report": ["Our own script projected VASP's r²SCAN states of our DFT code's structure on free atoms' orbitals, made orthogonal by Löwdin's method, so counts and shares are approximate.", "States at the Fermi level, per eV and per atom of each element: Y 4d 0.565, Ni 3d 0.795, Sn 5s 0.056 and Sn 5p 0.426. So the states there are 12% Y 4d, 67% Ni 3d, 1% Sn 5s, 9% Sn 5p and 12% in other orbitals. The d shell of Y is wide enough to take in part of its neighbours' states, so its share can be too high.", "All the states, of both spins, per eV and atom: 0.797 at the Fermi level. Below it they average 0.752 over 0.3 eV and 1.820 over 1.5 eV, and above it 0.714 and 0.572.", "Within 1.5 eV of the Fermi level, and averaged over about 0.1 eV, that density is highest (4.12) at −1.05 eV, and stays above half of that from −1.28 to −0.78 eV. It is lowest (0.36) at the upper end of that range."]}], "notes_on_the_results": {"notes": ["Within 1.5 eV of the Fermi level the density of states, per eV and atom and averaged over about 0.1 eV, is highest (4.11) at −1.05 eV. It stays above half of that from −1.28 to −0.78 eV. Within 1.5 eV of the Fermi level it is lowest (0.36) at the upper end of that range."]}, "run_times": {"this_property": ["Our DFT code, r²SCAN single point with density of states (6 atoms, 576 k-points, 3,600-point k-mesh for the density of states): 20 s on 16 vCPUs (AMD EPYC)."]}}